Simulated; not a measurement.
{"formula": "CoNbSe4", "space_group": "Pmn2_1", "property": "Bader charges", "method": {"name": "r²SCAN+rVV10, with Bader's analysis of the density", "program": "our DFT code", "known_error": "In our tests on over 100 crystals, our DFT code's and VASP's mean charges of an element differed by 0.01 e in the median, and by about 0.3 e at most, in perchlorates, where our DFT code's match a calculation with all the electrons."}, "notes": ["Sites are numbered by element in the order of the structure's list, and are given only where an element's atoms differ by 0.05 e or more.", "A Bader charge is not an oxidation state: in a salt it's usually smaller, and in an alloy it also counts how the atoms share the space.", "Our own script averages the atoms' charges, and gives any maximum of the density on a bond between two like atoms of a non-metal or metalloid to those atoms.", "Electrons between the atoms, as in an electride, count as an atom's unless the density has a maximum there."], "caution": "The crystal's structure or ground state is in some doubt; see the notes after the results.", "structure": {"cell": {"a": 3.457, "b": 11.63, "c": 12.359}, "sites": [["Co", "2a", 0, 0.0366, 0], ["Co", "2a", 0, 0.2332, 0.4938], ["Nb", "2a", 0, 0.5561, 0.9964], ["Nb", "2a", 0, 0.7523, 0.4983], ["Se", "2a", 0, 0.0548, 0.4009], ["Se", "2a", 0, 0.1793, 0.8597], ["Se", "2a", 0, 0.3583, 0.1178], ["Se", "2a", 0, 0.3755, 0.6345], ["Se", "2a", 0, 0.5543, 0.378], ["Se", "2a", 0, 0.7135, 0.8654], ["Se", "2a", 0, 0.8584, 0.0926], ["Se", "2a", 0, 0.9106, 0.6289]], "relaxed_in": "r²SCAN+rVV10", "starting_structure": "a guess, made by putting other elements into another crystal's structure, and relaxing or resizing it with learned potentials"}, "values": {"mean_charges_e": {"Co": 0.45, "Nb": 1.67, "Se": -0.53}, "charges_of_unlike_sites_e": {"Se1": -0.22, "Se2": -0.63, "Se3": -0.78, "Se4": -0.63, "Se5": -0.78, "Se6": -0.49, "Se7": -0.21, "Se8": -0.51}, "mean_basin_volumes_Å3": {"Co": 10.2, "Nb": 12.9, "Se": 25.3}}, "ground_state": {"method": "r²SCAN+rVV10", "program": "our DFT code", "energy_above_hull_meV_per_atom": 10, "magnetic_order": "none"}, "notes_on_the_results": {"notes": ["The remaining notes are on the crystal's structure and ground state.", "The ground state's bands, in r²SCAN+rVV10, touch or overlap only slightly, and that functional can close a real gap."]}, "run_times": {"this_property": ["Our DFT code, r²SCAN+rVV10 single point with Bader charges (24 atoms, 180 k-points): 84 s on 16 vCPUs (AMD EPYC)."]}}